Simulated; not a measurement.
{"series": "Adsorption of single atoms on TiN(111), with a full layer of O in the places of the next N, beyond DFT", "what_changes": "the element", "about": "These values are gathered from the members' own records, and the series may have further members that aren't given here. A pair of members is compared in the methods that have both. The methods disagree on it if two put it in opposite orders, each by more than any stated margin, and it's otherwise too close to tell if one is within that margin. Signs are counted likewise. A percentage is null where the mean size is within the margin. Agreement between methods doesn't show that they're right.", "quantities": [{"quantity": "adsorption energy, in eV", "methods_and_checks": ["Plane-wave PAW DFT, with one adsorbate in a periodic slab's cell. A learned potential proposed the poses, r²SCAN+rVV10 relaxed the best, and the other functionals took its lowest structure, which they relaxed again on metals and left as it was elsewhere, so another form may be lower in them. Each value is for the lowest structure found in which the adsorbate stays whole, counted from the clean slab and the free adsorbate, and is negative for binding. A member that reacted in every start, or in effect in its lowest structure, is missing. Reactions weren't searched for and no barrier was calculated, so a member with no remark on a lower product may be only metastable too. Members can also differ in their cell, as each one's coverage shows, and unlike surfaces in their slab's thickness and in how fully they're ended. The methods beyond DFT are single points on r²SCAN+rVV10's structures. The RPA takes the whole slab and PBEsol's orbitals, and rSE adds renormalised single excitations. A CCSD(T)-corrected value is RPA+rSE's on the slab, or failing that r²SCAN+rVV10's, plus CCSD(T)'s difference from it on a capped cluster."], "members": [{"member": "H", "note": "1.1 per nm²; H bonded to the surface's O at 0.96 Å; in r²SCAN+rVV10 its class is unchecked against measurements; in RPA its class is unchecked against measurements", "RPA": -2.53, "r²SCAN+rVV10": -2.37, "rev-vdW-DF2": -2.49, "vdW-DF2": -2.29, "RPBE": -2.24}, {"member": "N", "note": "1.1 per nm²; N bonded to the surface's Ti at 1.97 Å, with 6 Ti–N and 1 Ti–O bonds of the slab opened, reaching below the outermost atoms; in r²SCAN+rVV10 its class is unchecked against measurements; in RPA its class is unchecked against measurements", "RPA": -1.41, "r²SCAN+rVV10": -1.86, "rev-vdW-DF2": -2.35, "vdW-DF2": -2.99, "RPBE": -2.4}, {"member": "O", "note": "1.1 per nm²; O bonded to the surface's Ti at 1.60 Å, with 3 Ti–N bonds of the slab opened; in r²SCAN+rVV10 its class is unchecked against measurements; in RPA its class is unchecked against measurements", "RPA": -4.74, "r²SCAN+rVV10": -5.4, "rev-vdW-DF2": -5.45, "vdW-DF2": -6.13, "RPBE": -5.44}, {"member": "F", "note": "1.1 per nm²; F bonded to the surface's Ti at 1.75 Å, with 3 Ti–N bonds of the slab opened; in r²SCAN+rVV10 its class is unchecked against measurements; in RPA its class is unchecked against measurements", "RPA": -4.3, "r²SCAN+rVV10": -5.09, "rev-vdW-DF2": -5.13, "vdW-DF2": -5.71, "RPBE": -5.07}, {"member": "Cl", "note": "1.1 per nm²; Cl bonded to the surface's Ti at 2.19 Å, with 3 Ti–N bonds of the slab opened; in r²SCAN+rVV10 its class is unchecked against measurements; in RPA its class is unchecked against measurements", "RPA": -2.85, "r²SCAN+rVV10": -3.53, "rev-vdW-DF2": -3.36, "vdW-DF2": -3.91, "RPBE": -3.37}], "agreement": {"margin": 0.05, "all methods": {"on_each_member's_sign": {"agree": 5, "disagree": 0}, "on_each_pair's_order": {"agree": 9, "disagree": 1}}, "r²SCAN+rVV10 against RPA": {"on_each_member's_sign": {"agree": 5, "disagree": 0}, "on_each_pair's_order": {"agree": 10, "disagree": 0}, "mean_difference": -0.484, "mean_absolute_difference_as_percent_of_the_mean_size": 17.3, "mean_absolute_difference_in_changes_between_members_as_percent_of_their_mean_size": 25.3}, "rev-vdW-DF2 against RPA": {"on_each_member's_sign": {"agree": 5, "disagree": 0}, "on_each_pair's_order": {"agree": 10, "disagree": 0}, "mean_difference": -0.59, "mean_absolute_difference_as_percent_of_the_mean_size": 19.1, "mean_absolute_difference_in_changes_between_members_as_percent_of_their_mean_size": 27.0}, "vdW-DF2 against RPA": {"on_each_member's_sign": {"agree": 5, "disagree": 0}, "on_each_pair's_order": {"agree": 9, "disagree": 1}, "mean_difference": -1.04, "mean_absolute_difference_as_percent_of_the_mean_size": 35.9, "mean_absolute_difference_in_changes_between_members_as_percent_of_their_mean_size": 47.3}, "RPBE against RPA": {"on_each_member's_sign": {"agree": 5, "disagree": 0}, "on_each_pair's_order": {"agree": 9, "disagree": 1}, "mean_difference": -0.538, "mean_absolute_difference_as_percent_of_the_mean_size": 20.7, "mean_absolute_difference_in_changes_between_members_as_percent_of_their_mean_size": 33.3}}}]}